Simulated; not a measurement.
{"reaction": "Nb(CH3O)5 + SiH2Cl2 → Nb(CH3O)4Cl + SiH2ClOCH3", "what": "Exchange of ligands in the gas: CH3O on Nb changes places with Cl on the Si of SiH2Cl2.", "about": "One reaction of two uncharged molecules in the gas. The first is a precursor for atomic layer or chemical vapour deposition, a fragment of one or the product of its earlier exchanges, and the other a co-reactant, etchant, by-product or radical that it may meet. Such reactions run where doses overlap, and are only analogues of those on a surface. The reaction was listed by rule, so the same pair may react faster in another way, and its molecules may never have been made. Each is taken as a monomer, though some, such as BH3 and many of Al's, dimerise. Formulas show which atoms are joined, and no multiple bonds.", "method": {"program": "PySCF 2.15.1, in Gaussian basis sets with density fitting. Elements beyond Kr have scalar-relativistic core potentials, and lighter ones no relativity.", "search": "The learned potential OrbMol-v2 searched each molecule's shapes, conformers and spins. It sought the path from random guesses with the bonds half made, and by drawing the free molecules together, and followed each saddle down on both sides. Isomers of one complex are taken to interconvert freely.", "structures": "The lowest few forms of each molecule and the lowest path's saddles were relaxed in ωB97X-D3(BJ), in def2-TZVP with def2-SVP on C and H. So were that path's intermediates, and the reactants' complex and the deepest one where the potential binds them by over 34 kJ/mol, in one whole spin. That functional also gave the harmonic vibrations (by finite differences), the dipoles, the Mayer bond orders and the Hirshfeld charges, whose free atoms are spherical, spin-restricted Hartree–Fock ones.", "energies": "Single points on those structures in def2-TZVPD, with no counterpoise correction. ωB97M-V is the main method, and each molecule has the spin that is lowest in it. Open shells are unrestricted, and so is a singlet saddle, pair's complex or molecule with a partly filled d shell, where ωB97X-D3(BJ) finds that lower. Those states were tested for stability only in that functional, from which the others start. The d⁰ molecules of Cr, Ru and Os were tested too, unless a doubt says otherwise, but are taken as open shells only where all four functionals prefer that by 8 kJ/mol or more, since exact exchange favours it. Other singlet molecules are restricted and untested. r²SCAN has no exact exchange, and usually puts barriers too low. Spin–orbit coupling is left out, but for the levels of free O, OH and halogen atoms, which are from separate first-order PBE0 runs in our DFT code.", "thermal_terms": "Ideal gases at 1 bar, of rigid rotors with unscaled harmonic vibrations, each in one conformer. The entropy of modes under about 100 cm⁻¹ is damped by Grimme's formula. All the methods share these terms.", "rates": "Transition-state theory from the free reactants over each saddle, with Eckart's tunnelling. That is in series with their meeting, as hard spheres 5 Å across, and with the products' parting, by detailed balance with such a meeting (or for a single product, with its falling apart at kT/h). They're forward rates, in the limit of high pressure, with any complex in a steady state. An error of 10 kJ/mol changes one eightfold at 300 °C. The shared entropies' error can be tenfold too, and isn't in the spread."}, "known_errors": ["Against measurements on small molecules, ωB97M-V missed three of our five marks. Its reaction enthalpies are off by 7 kJ/mol on average (8%) in 27 cases with no transition metal, which passed, and by 20 (24%) in 14 with one, which missed. Its 16 rates of abstraction are off threefold on average, which passed. Its 12 other rates are off twentyfold, and their changes between like cases by 106%, which missed. The worst are its only two of transition metals: Ti(NMe2)4 with NH3 is ten million times too slow, for no known reason, and Fe(CO)4 with H2, which changes spin, 20,000 times too fast. Its 20 activation energies are off by 7 kJ/mol (42%), which missed. In that order CCSD(T), which lacks that Ti case, is off by 6%, 16%, elevenfold, eightfold and 21%. Four more cases have no calculated rate. Nearly all the rates are of silanes and germanes, and none is of Mo, W, Ru, Rh or Ir, nor of an exchange between centres, a silylation, an addition to an oxo or a transfer of O.", "In 47 random cases with a rate, most of them small, a separate search from other random starts gave one over ten times higher in 1 (2%), by 300,000 times, and over ten times lower in 2.", "DFT refines only the potential's lowest saddle for a stage, unless that fails. "], "molecules": {"Nb(CH3O)5": {"spin": "singlet", "reacting_bonds": ["Nb–O 1.90 Å, order 0.96"], "charges_e": ["Nb +1.00"], "dipole_D": 1.19, "symmetry_number": 1}, "SiH2Cl2": {"spin": "singlet", "reacting_bonds": ["Si–Cl 2.04 Å, order 1.18"], "charges_e": ["Si +0.35"], "dipole_D": 1.23, "symmetry_number": 2}, "Nb(CH3O)4Cl": {"spin": "singlet", "reacting_bonds": ["Nb–Cl 2.39 Å, order 0.84"], "charges_e": ["Nb +0.94"], "dipole_D": 2.16, "symmetry_number": 2}, "SiH2ClOCH3": {"spin": "singlet", "reacting_bonds": ["Si–O 1.63 Å, order 1.20"], "charges_e": ["Si +0.41"], "dipole_D": 1.58, "symmetry_number": 1}}, "reaction_enthalpy_at_298_K_kJ_mol": {"ωB97M-V": -49.5, "PW6B95-D3(BJ)": -52.5, "PBE0-D3(BJ)": -50.3, "r²SCAN-D4": -50.2, "range": "3.0 kJ/mol, 6% of their mean size", "signs": "agree"}, "of_which_zero_point_kJ_mol": 3.3, "reaction_entropy_at_298_K_J_mol_K": 4.4, "ωB97M-V_reaction_free_energy_at_1_bar_kJ_mol": {"100 °C": -51.1, "200 °C": -51.4, "300 °C": -51.8, "400 °C": -52.1}, "paths": [{"whole_spin": "singlet", "tries": 296, "path": "The lowest found. A lower one may exist.", "stages": [{"saddle_between": "the reactants' complex and an intermediate with both the old and the new bonds, by descents on the potential, whose saddle is like this one", "imaginary_mode_cm-1": "38i", "enthalpy_over_the_free_reactants_at_298_K_kJ_mol": {"ωB97M-V": -19.3, "PW6B95-D3(BJ)": -21.5, "PBE0-D3(BJ)": -15.1, "r²SCAN-D4": -14.7, "range": "6.8 kJ/mol, 39% of their mean size", "signs": "agree"}, "of_which_zero_point_kJ_mol": 6.0, "entropy_at_298_K_J_mol_K": -200.6, "parting": ["Nb–O 1.98 Å, order 0.71", "Si–Cl 2.06 Å, order 1.06"], "forming": ["Nb–Cl 3.30 Å, order 0.14", "Si–O 2.69 Å, order 0.09"], "charge_on_the_first_reactants_atoms_e": 0.01, "structure_Å": "Nb 0.00 0.00 0.00; C -2.58 1.63 -0.64; H -2.33 1.59 -1.72; H -3.50 1.04 -0.48; H -2.79 2.68 -0.36; O -1.53 1.12 0.13; C 0.59 -0.05 -2.96; H 1.67 0.19 -3.03; H 0.11 0.26 -3.90; H 0.49 -1.15 -2.87; O -0.02 0.62 -1.88; C 1.88 0.75 2.32; H 2.65 0.15 1.82; H 1.77 0.40 3.36; H 2.19 1.80 2.33; O 0.64 0.62 1.66; C 2.86 -1.25 -0.92; H 2.73 -1.91 -1.79; H 3.42 -0.35 -1.24; H 3.46 -1.78 -0.16; O 1.63 -0.89 -0.38; C -2.24 -1.87 0.79; H -2.81 -2.52 0.10; H -2.81 -0.94 0.97; H -2.11 -2.40 1.74; O -0.98 -1.58 0.22; Cl 1.35 5.15 -2.22; Si 0.79 3.18 -1.99; H 0.94 2.59 -3.32; H -0.53 3.22 -1.38; Cl 2.17 2.40 -0.67"}, {"saddle_between": "an intermediate with both the old and the new bonds and the products' complex, by descents on the potential, whose saddle is like this one", "imaginary_mode_cm-1": "98i", "enthalpy_over_the_free_reactants_at_298_K_kJ_mol": {"ωB97M-V": -39.4, "PW6B95-D3(BJ)": -42.7, "PBE0-D3(BJ)": -36.8, "r²SCAN-D4": -35.5, "range": "7.2 kJ/mol, 19% of their mean size", "signs": "agree"}, "of_which_zero_point_kJ_mol": 8.4, "entropy_at_298_K_J_mol_K": -209.5, "parting": ["Nb–O 2.19 Å, order 0.30", "Si–Cl 2.27 Å, order 0.72"], "forming": ["Nb–Cl 2.61 Å, order 0.51", "Si–O 1.81 Å, order 0.67"], "charge_on_the_first_reactants_atoms_e": 0.2, "structure_Å": "Nb 0.00 0.00 0.00; C -2.59 1.71 0.44; H -3.08 2.69 0.35; H -3.06 1.02 -0.29; H -2.74 1.32 1.46; O -1.20 1.83 0.17; C -0.59 1.28 -2.80; H 0.22 2.03 -2.84; H -1.54 1.80 -2.57; H -0.68 0.81 -3.79; O -0.31 0.30 -1.84; C 0.31 1.22 2.88; H 0.50 0.71 3.84; H -0.64 1.78 2.95; H 1.12 1.94 2.68; O 0.24 0.27 1.85; C 2.42 -1.26 -1.36; H 2.73 -2.32 -1.35; H 1.94 -1.03 -2.32; H 3.32 -0.63 -1.24; O 1.54 -1.02 -0.29; C -1.99 -1.87 1.35; H -1.55 -1.51 2.29; H -1.82 -2.95 1.26; H -3.08 -1.68 1.35; O -1.41 -1.21 0.24; Cl 0.61 5.00 -1.07; Si -0.48 3.47 -0.05; H -1.73 3.87 -0.75; H -0.42 3.91 1.35; Cl 1.39 2.20 -0.21"}], "lowest_complexes_found": [{"what": "the products' complex", "enthalpy_over_the_free_reactants_at_298_K_kJ_mol": {"ωB97M-V": -122.6, "PW6B95-D3(BJ)": -121.5, "PBE0-D3(BJ)": -113.1, "r²SCAN-D4": -111.8, "range": "10.8 kJ/mol, 9% of their mean size", "signs": "agree"}, "entropy_at_298_K_J_mol_K": -200.6, "parting": ["Nb–O 2.20 Å, order 0.30", "Si–Cl 3.54 Å, order 0.00"], "forming": ["Nb–Cl 2.43 Å, order 0.97", "Si–O 1.73 Å, order 0.78"], "other_bonds_between_the_two": ["O–Si 1.92 Å, order 0.50"], "charge_on_the_first_reactants_atoms_e": 0.36}, {"what": "an intermediate with both the old and the new bonds", "enthalpy_over_the_free_reactants_at_298_K_kJ_mol": {"ωB97M-V": -42.0, "PW6B95-D3(BJ)": -42.5, "PBE0-D3(BJ)": -38.2, "r²SCAN-D4": -36.5, "range": "6.0 kJ/mol, 15% of their mean size", "signs": "agree"}, "entropy_at_298_K_J_mol_K": -192.9, "parting": ["Nb–O 2.13 Å, order 0.40", "Si–Cl 2.17 Å, order 0.83"], "forming": ["Nb–Cl 2.68 Å, order 0.46", "Si–O 1.88 Å, order 0.57"], "charge_on_the_first_reactants_atoms_e": 0.18}]}], "rates": {"°C": [100, 200, 300, 400], "log10_rate_constant_cm3_per_molecule_and_s": {"ωB97M-V": [-14.2, -14.6, -14.9, -15.0], "PW6B95-D3(BJ)": [-13.9, -14.4, -14.7, -14.9], "PBE0-D3(BJ)": [-14.8, -15.1, -15.3, -15.4], "r²SCAN-D4": [-14.9, -15.2, -15.3, -15.4], "range": [1.0, 0.8, 0.6, 0.5]}, "ωB97M-V_log10_chance_per_collision": [-4.6, -5.1, -5.4, -5.6], "ωB97M-V_limited_at_300_°C_by": "a saddle", "ωB97M-V_tunnelling_factor_at_the_highest_saddle": [1.0, 1.0, 1.0, 1.0]}, "doubts": ["Some of these results are doubtful; see the notes after them."], "notes_on_the_results": {"doubts": ["DFT didn't confirm the potential's lowest saddle for a stage of the singlet path, so the one given is from its next, which was up to 39 kJ/mol higher.", "Its highest saddle lies below the free reactants in electronic energy, where transition-state theory overstates the rate. No barrier was sought on the way into the complex before it."]}, "run_times": ["search over shapes, conformers and spins, with the learned potential OrbMol-v2 (26 atoms): 207 s on 16 vCPUs (AMD EPYC).", "ωB97X-D3(BJ) relaxations and vibrations, and single points in four functionals, in PySCF, 2 runs (22 to 26 atoms): 2,175 to 2,315 s each on 16 vCPUs (AMD EPYC).", "search over shapes, conformers and spins, with the learned potential OrbMol-v2, 3 runs (5 to 22 atoms): 13 to 122 s each on 4 vCPUs (AMD EPYC, Intel Xeon).", "ωB97X-D3(BJ) relaxations and vibrations, and single points in four functionals, in PySCF, 2 runs (5 to 9 atoms): 66 to 140 s each on 4 vCPUs (AMD EPYC).", "search for a reaction's path, with the learned potential OrbMol-v2, 2 runs (31 atoms): 2,198 to 2,216 s each on 16 vCPUs (AMD EPYC).", "ωB97X-D3(BJ) saddle search and vibrations, and single points in four functionals, in PySCF, 2 runs (31 atoms): 3,060 to 8,106 s each on 32 vCPUs (AMD EPYC).", "ωB97X-D3(BJ) relaxation of a complex, its vibrations, and single points in four functionals, in PySCF, 2 runs (31 atoms): 3,466 to 4,464 s each on 32 vCPUs (AMD EPYC)."]}